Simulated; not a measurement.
{"property": "ideal biaxial strength", "host": "WC", "host_structure": "WC-type", "load": "biaxial tension in (0 0 0 1)", "series": ["Ideal strengths of WC-type WC", "The ideal strength of WC-type crystals in biaxial tension in (0 0 0 1)"], "definition": "The crystal is stretched equally along x and y, in (0 0 0 1), as in a strained film. It is free along the normal, and its atoms relax. The stress is the mean of xx and yy. The x axis is along [2 -1 -1 0]. The ideal strength is the first peak of the true stress against the engineering strain, along a path that keeps the cell's periodicity and the symmetry that the load leaves. It is an upper bound for a crystal with no defects, and real ones usually fail far below it.", "method": "r²SCAN, PBEsol and RPBE each relaxed the crystal and followed its own path, in VASP 6.6.1 (a patched build), in a cell of 2 atoms with 9,261 k-points and Methfessel–Paxton smearing of 0.2 eV. All values are from plane waves to 600 eV and the PAW datasets W_sv_GW and C_GW_new. Stresses were corrected for the basis's Pulay stress. An optimiser of ours relaxed whatever the load's symmetry leaves free, until what was left should change the stress by about 1% or 0.02 GPa, though a point, even the peak, can be some 6% high where the crystal is about to give way. The highest point was then nudged, within that symmetry, and relaxed again more tightly. A fall of under 2% or 0.12 GPa isn't counted as a peak. The peak is the highest calculated point, so its strain can be off by half a step, and its stress can be about 2% low. The runs had no spin, and at the highest stress a start from parallel moments found no lower state. r²SCAN's path was tested near its highest stress, and further back if it was unstable there. The test took the phonons by finite displacements (Phonopy), at the 16 wavevectors of a supercell of 32 atoms with 192 k-points, and long waves in every direction from the elastic constants under that stress. It misses instabilities at other wavevectors, and any that has healed by that strain. Wavevectors are in the conventional cell's reciprocal vectors. There is no spin–orbit coupling, zero-point motion or temperature.", "known_errors": "Values of this sort haven't been checked against measurements. In a sample of cases, a finer k-mesh with less smearing moved most peaks by under 1%, but several metals' by up to 7%. Where a curve pauses, the mesh can also decide whether that pause counts as the first peak, and so change the value severalfold. Single points in a second code, our DFT code, on the same structures gave most peak stresses within 2%, and all over 1 GPa within 6%. A metal's first slope is less certain than its peak. ", "peak_stress_GPa": {"r2SCAN": 72.6, "PBEsol": 72.3, "RPBE": 65.7}, "agreement": "The methods span 6.9 GPa, or 10% of their mean size.", "strain_at_the_peak_percent": {"r2SCAN": 18.0, "PBEsol": 18.0, "RPBE": 18.0}, "how_the_path_ends": {"r2SCAN, PBEsol and RPBE": "The stress passes through a smooth peak."}, "earlier_instability": "In r²SCAN the path becomes unstable at about 14.1% strain and 68.6 GPa, which is 95% of its highest stress, by a soft phonon at q = (0, 0, 0.5). Beyond that the crystal would leave this path. It may fail there, or turn into a less symmetric form that carries more, which wasn't followed.", "peak_stress_over_modulus_under_this_load_r2SCAN": 0.079, "unstrained_crystal": {"space_group": "P-6m2 (187)", "conventional_cell_to_which_the_indices_refer": {"r2SCAN": {"a_ang": 2.912, "c_ang": 2.836, "gamma": 120.0}, "PBEsol": {"a_ang": 2.899, "c_ang": 2.828, "gamma": 120.0}, "RPBE": {"a_ang": 2.933, "c_ang": 2.857, "gamma": 120.0}}, "modulus_under_this_load_from_the_elastic_constants_r2SCAN_GPa": 919, "the_same_from_a_parabola_through_the_path's_first_three_points_r2SCAN_GPa": 915, "structure_r2SCAN": {"cell_ang": [[2.912, 0.0, 0.0], [-1.456, 2.522, 0.0], [0.0, 0.0, 2.836]], "atoms_ang": ["W 0.000 0.000 0.000", "C 0.000 1.681 1.418"]}}, "path_r2SCAN": {"columns": ["strain_percent", "stress_GPa", "energy_meV_per_atom", "volume_change_percent", "strain_along_z_percent", "the_W–C_bond_that_stretches_most_ang"], "rows": ["0.0 | 0.0 | 0.0 | 0.0 | 0.0 | 2.199", "0.8 | 7.08 | 3.7 | 1.3 | -0.3 | 2.207", "2.0 | 16.8 | 22.6 | 3.3 | -0.7 | 2.219", "4.0 | 30.8 | 86.4 | 6.8 | -1.3 | 2.24", "6.0 | 42.3 | 185.1 | 10.3 | -1.8 | 2.261", "8.0 | 51.5 | 313.2 | 13.9 | -2.3 | 2.283", "10.0 | 58.8 | 465.7 | 17.6 | -2.8 | 2.306", "12.0 | 64.4 | 638.3 | 21.3 | -3.3 | 2.329", "14.0 | 68.5 | 827.0 | 25.1 | -3.7 | 2.353", "16.0 | 71.3 | 1028.0 | 29.0 | -4.2 | 2.377", "18.0 | 72.6 | 1237.3 | 32.6 | -4.8 | 2.4", "20.0 | 72.5 | 1450.6 | 36.1 | -5.5 | 2.422", "22.0 | 69.4 | 1661.5 | 38.5 | -7.0 | 2.439"]}, "tests_of_stability_r2SCAN": {"columns": ["strain_percent", "lowest_phonon", "stiffness_of_the_softest_long_wave_GPa"], "rows": ["10.0 | 2.62 THz at q = (0, 0, 0.25) | 133.6", "14.0 | 0.96 THz at q = (0, 0, 0.5) | 73.2", "16.0 | 5.17i THz at q = (0, 0, 0.5) | 46.5"]}, "path_PBEsol_strain_percent_and_stress_GPa": "0.0 0.02; 0.8 7.02; 2.0 16.7; 4.0 30.5; 6.0 42.0; 8.0 51.1; 10.0 58.4; 12.0 64.0; 14.0 68.2; 16.0 70.9; 18.0 72.3; 20.0 72.2; 22.0 68.9", "path_RPBE_strain_percent_and_stress_GPa": "0.0 -0.01; 0.8 6.49; 2.0 15.4; 4.0 28.2; 6.0 38.6; 8.0 46.9; 10.0 53.5; 12.0 58.5; 14.0 62.2; 16.0 64.6; 18.0 65.7; 20.0 65.5; 22.0 62.9", "at_the_highest_stress_r2SCAN": {"space_group": "P-6m2 (187)", "stresses_xx_yy_zz_yz_xz_xy_GPa_tension_positive": [72.6, 72.6, -0.02, 0.0, 0.0, 0.0], "bonds_in_the_cell_with_their_lengths_unstrained_and_here_ang": ["6 W–C: 2.20 to 2.40"], "structure": {"cell_ang": [[3.436, 0.0, 0.0], [-1.718, 2.976, 0.0], [0.0, 0.0, 2.7]], "atoms_ang": ["W 0.000 0.000 0.000", "C 0.000 1.984 1.350"]}}, "run_times": ["r²SCAN relaxation of the crystal, in VASP (2 atoms): 256 s on 16 vCPUs (AMD EPYC).", "r²SCAN relaxations along the path, in VASP (2 atoms): 490 s on 16 vCPUs (AMD EPYC).", "r²SCAN single point at the peak, and a trial of moments, in VASP (2 atoms): 187 s on 16 vCPUs (AMD EPYC).", "r²SCAN phonons and stiffness of the unstrained crystal, in VASP (32 atoms): 1,684 s on 32 vCPUs (Intel Xeon).", "r²SCAN phonons and stiffness of the strained crystal, in VASP, 3 runs (32 atoms): 2,578 to 5,155 s each on 32 vCPUs (AMD EPYC, Intel Xeon).", "PBEsol relaxation of the crystal, in VASP (2 atoms): 64 s on 16 vCPUs (AMD EPYC).", "PBEsol relaxations along the path, in VASP (2 atoms): 358 s on 16 vCPUs (AMD EPYC).", "RPBE relaxation of the crystal, in VASP (2 atoms): 47 s on 16 vCPUs (AMD EPYC).", "RPBE relaxations along the path, in VASP (2 atoms): 269 s on 16 vCPUs (AMD EPYC)."]}